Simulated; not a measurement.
{"series": "W in place of Al at the dislocations of Al", "what_changes": "the dislocation", "about": "These values are gathered from the members' own records, and the series may have further members that aren't given here. A pair of members is compared in the methods that have both. The methods disagree on it if two put it in opposite orders, each by more than any stated margin, and it's otherwise too close to tell if one is within that margin. Signs are counted likewise. A percentage is null where the mean size is within the margin. Agreement between methods doesn't show that they're right.", "quantities": [{"quantity": "the binding energy at the best place found, in eV (positive for attraction)", "methods_and_checks": ["Plane-wave PAW DFT, on periodic arrays of dislocations 1 to 4 nm apart. PBEsol relaxed the structures, or RPBE those of Fe, Co and Ni, and the other methods are single points. This kind of calculation narrowly missed its check against measurements. r²SCAN gave 9 of 13 bindings within a factor of 1.5 (median error 18%), while H in Al, N in Fe, O in Ta and Ag in Al were 36 to 70% too weak. Differences between like cases had 13 of 16 signs right, but a median error of 53%, where 50% was allowed. That covers only the hosts Al, Fe, Ni, Cu, Ag, Ta and W."], "members": [{"member": "1/2⟨110⟩ 60° dislocation", "note": "Its record lists doubts.", "PBEsol": 0.0, "r²SCAN": -0.01, "RPBE": 0.0}, {"member": "1/2⟨110⟩ edge dislocation", "note": "Its record lists doubts.", "PBEsol": -0.04, "r²SCAN": -0.07, "RPBE": -0.04}], "agreement": {"margin": 0.03, "all methods": {"on_each_member's_sign": {"agree": 1, "disagree": 0, "too_close_to_tell": 1}, "on_each_pair's_order": {"agree": 1, "disagree": 0}}, "r²SCAN against PBEsol": {"on_each_member's_sign": {"agree": 1, "disagree": 0, "too_close_to_tell": 1}, "on_each_pair's_order": {"agree": 1, "disagree": 0}, "mean_difference": -0.02, "mean_absolute_difference_as_percent_of_the_mean_size": null, "mean_absolute_difference_in_changes_between_members_as_percent_of_their_mean_size": 50.0}, "RPBE against PBEsol": {"on_each_member's_sign": {"agree": 1, "disagree": 0, "too_close_to_tell": 1}, "on_each_pair's_order": {"agree": 1, "disagree": 0}, "mean_difference": 0.0, "mean_absolute_difference_as_percent_of_the_mean_size": null, "mean_absolute_difference_in_changes_between_members_as_percent_of_their_mean_size": 0.0}}}]}